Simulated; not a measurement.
{"series": "added O (1/4 for each (1×1) cell), on bare (100) faces of the class: metallic nitride", "what_changes": "the material, and with it the slab's cell and thickness", "about": "These values are gathered from the members' own records, and the series may have further members that aren't given here. A pair of members is compared in the methods that have both. The methods disagree on it if two put it in opposite orders, each by more than any stated margin, and it's otherwise too close to tell if one is within that margin. Signs are counted likewise. A percentage is null where the mean size is within the margin. Agreement between methods doesn't show that they're right.", "quantities": [{"quantity": "the mean energy of 1/2 O₂(g) → O(surface), in eV", "methods_and_checks": [{"for": ["bare HfN(100), at 2.5 per nm²", "bare NbN(100), at 2.6 per nm²", "bare TiN(100), at 2.8 per nm²", "bare VN(100), at 3.0 per nm²", "bare ZrN(100), at 2.4 per nm²"], "about": "r²SCAN+rVV10, on the lowest structures that a search on learned potentials and DFT's relaxations found. A mean or a change counts from the starting surface. RPBE and rev-vdW-DF2 are single points on the r²SCAN+rVV10 structures and lattice, and of those only rev-vdW-DF2 has dispersion. The cell keeps the untreated lattice, so a modified layer can be strained. Energies have no zero-point, thermal or spin–orbit terms, and none is a barrier. These values haven't been checked against measurements."}, {"for": ["bare cubic TaN(100), at 2.6 per nm²"], "about": "r²SCAN+rVV10, on the lowest structures that a search on learned potentials and DFT's relaxations found. A mean or a change counts from the starting surface. RPBE and rev-vdW-DF2 are single points on the r²SCAN+rVV10 structures and lattice, and of those only rev-vdW-DF2 has dispersion. The cell keeps the untreated lattice, so a modified layer can be strained. Energies have no zero-point, thermal or spin–orbit terms, and none is a barrier. These values haven't been checked against measurements. "}], "members": [{"member": "bare HfN(100), at 2.5 per nm²", "note": "Back bonds broken in the cell: 2. Added atoms that lie beneath a neighbour: 0. Atoms other than H, N, O, S and halogens that lie over 1.2 Å from the starting places that they best match: 1 Hf (up to 1.3 Å).", "r²SCAN+rVV10": -4.14, "RPBE": -3.54, "rev-vdW-DF2": -3.78}, {"member": "bare NbN(100), at 2.6 per nm²", "note": "Back bonds broken in the cell: 2. Added atoms that lie beneath a neighbour: 0.", "r²SCAN+rVV10": -3.61, "RPBE": -3.23, "rev-vdW-DF2": -3.41}, {"member": "bare TiN(100), at 2.8 per nm²", "note": "Back bonds broken in the cell: 2. Added atoms that lie beneath a neighbour: 0.", "r²SCAN+rVV10": -3.12, "RPBE": -2.75, "rev-vdW-DF2": -2.89}, {"member": "bare VN(100), at 3.0 per nm²", "note": "Back bonds broken in the cell: 2. Added atoms that lie beneath a neighbour: 0. Its own record lists a doubt.", "r²SCAN+rVV10": -3.04, "RPBE": -2.67, "rev-vdW-DF2": -2.83}, {"member": "bare ZrN(100), at 2.4 per nm²", "note": "Back bonds broken in the cell: 2. Added atoms that lie beneath a neighbour: 0.", "r²SCAN+rVV10": -3.68, "RPBE": -3.08, "rev-vdW-DF2": -3.35}, {"member": "bare cubic TaN(100), at 2.6 per nm²", "note": "Back bonds broken in the cell: 2. Added atoms that lie beneath a neighbour: 0. Its own record lists a doubt.", "r²SCAN+rVV10": -4.04, "RPBE": -3.6, "rev-vdW-DF2": -3.81}], "agreement": {"margin": 0.03, "all methods": {"on_each_member's_sign": {"agree": 6, "disagree": 0}, "on_each_pair's_order": {"agree": 13, "disagree": 2}}, "RPBE against r²SCAN+rVV10": {"on_each_member's_sign": {"agree": 6, "disagree": 0}, "on_each_pair's_order": {"agree": 13, "disagree": 2}, "mean_difference": 0.46, "mean_absolute_difference_as_percent_of_the_mean_size": 12.8, "mean_absolute_difference_in_changes_between_members_as_percent_of_their_mean_size": 22.8}, "rev-vdW-DF2 against r²SCAN+rVV10": {"on_each_member's_sign": {"agree": 6, "disagree": 0}, "on_each_pair's_order": {"agree": 13, "disagree": 1, "too_close_to_tell": 1}, "mean_difference": 0.26, "mean_absolute_difference_as_percent_of_the_mean_size": 7.2, "mean_absolute_difference_in_changes_between_members_as_percent_of_their_mean_size": 13.9}}}, {"quantity": "the change of the work function, in eV", "methods_and_checks": [{"for": ["bare HfN(100), at 2.5 per nm²", "bare NbN(100), at 2.6 per nm²", "bare TiN(100), at 2.8 per nm²", "bare VN(100), at 3.0 per nm²", "bare ZrN(100), at 2.4 per nm²"], "about": "r²SCAN+rVV10, on the lowest structures that a search on learned potentials and DFT's relaxations found. A mean or a change counts from the starting surface. RPBE and rev-vdW-DF2 are single points on the r²SCAN+rVV10 structures and lattice, and of those only rev-vdW-DF2 has dispersion. The cell keeps the untreated lattice, so a modified layer can be strained. Energies have no zero-point, thermal or spin–orbit terms, and none is a barrier. These values haven't been checked against measurements. A rebuilt layer's shift of levels depends on the structure that its search ended in, which all the methods share. In 76 such layers a second search moved it by a mean 22% (0.24 eV) in r²SCAN+rVV10, and by up to 2 eV, with a change of sign. It moved 78 plain overlayers' shifts by a mean 4%, and seven of those by 0.05 to 0.5 eV."}, {"for": ["bare cubic TaN(100), at 2.6 per nm²"], "about": "r²SCAN+rVV10, on the lowest structures that a search on learned potentials and DFT's relaxations found. A mean or a change counts from the starting surface. RPBE and rev-vdW-DF2 are single points on the r²SCAN+rVV10 structures and lattice, and of those only rev-vdW-DF2 has dispersion. The cell keeps the untreated lattice, so a modified layer can be strained. Energies have no zero-point, thermal or spin–orbit terms, and none is a barrier. These values haven't been checked against measurements. A rebuilt layer's shift of levels depends on the structure that its search ended in, which all the methods share. In 76 such layers a second search moved it by a mean 22% (0.24 eV) in r²SCAN+rVV10, and by up to 2 eV, with a change of sign. It moved 78 plain overlayers' shifts by a mean 4%, and seven of those by 0.05 to 0.5 eV."}], "members": [{"member": "bare HfN(100), at 2.5 per nm²", "r²SCAN+rVV10": 0.83, "RPBE": 0.89, "rev-vdW-DF2": 0.81}, {"member": "bare NbN(100), at 2.6 per nm²", "r²SCAN+rVV10": 1.57, "RPBE": 1.55, "rev-vdW-DF2": 1.45}, {"member": "bare TiN(100), at 2.8 per nm²", "r²SCAN+rVV10": 2.7, "RPBE": 2.65, "rev-vdW-DF2": 2.51}, {"member": "bare VN(100), at 3.0 per nm²", "note": "Its own record lists a doubt.", "r²SCAN+rVV10": 1.38, "RPBE": 1.3, "rev-vdW-DF2": 1.21}, {"member": "bare ZrN(100), at 2.4 per nm²", "r²SCAN+rVV10": 1.02, "RPBE": 1.04, "rev-vdW-DF2": 0.94}, {"member": "bare cubic TaN(100), at 2.6 per nm²", "note": "Its own record lists a doubt.", "r²SCAN+rVV10": 1.67, "RPBE": 1.65, "rev-vdW-DF2": 1.55}], "agreement": {"margin": 0.03, "all methods": {"on_each_member's_sign": {"agree": 6, "disagree": 0}, "on_each_pair's_order": {"agree": 15, "disagree": 0}}, "RPBE against r²SCAN+rVV10": {"on_each_member's_sign": {"agree": 6, "disagree": 0}, "on_each_pair's_order": {"agree": 15, "disagree": 0}, "mean_difference": -0.015, "mean_absolute_difference_as_percent_of_the_mean_size": 2.7, "mean_absolute_difference_in_changes_between_members_as_percent_of_their_mean_size": 7.9}, "rev-vdW-DF2 against r²SCAN+rVV10": {"on_each_member's_sign": {"agree": 6, "disagree": 0}, "on_each_pair's_order": {"agree": 15, "disagree": 0}, "mean_difference": -0.117, "mean_absolute_difference_as_percent_of_the_mean_size": 7.6, "mean_absolute_difference_in_changes_between_members_as_percent_of_their_mean_size": 9.7}}}]}